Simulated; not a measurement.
{"formula": "Ti2AgAl3", "space_group": "R-3m", "property": "orbital make-up of the electronic states", "method": {"name": "r²SCAN, with Löwdin's projections of the states", "program": "our DFT code", "known_error": "In our tests on 61 crystals, our DFT code and VASP agreed within 0.05 eV on a centre and 1 point on a share nine times in ten, but another choice of orbitals often changes a share by 10 to 60% of itself, and typically moves a centre by 0.1 eV, or by 0.3 for an early metal's d and 0.7 for a metal's p."}, "notes": ["Our DFT code projects the states on free atoms' orbitals, made orthogonal by Löwdin's method, and our own script averages over energy, so counts and shares are approximate.", "A shell's centre is the mean energy of the middle 80% of its filled states, over all its element's atoms, and its marks are the means around their 10% and 90% points. Its count includes its share of the bonds, so a formally empty shell has one too.", "Energies are from the Fermi level, and states are counted down to −12 eV, or −17 for Ti 3d and Al 3p. A shell may have gaps between its marks, so its centre is a mean and needn't be a level. Weight in a distant band can pull a mark far out, and the centre too.", "Densities of states are of both spins, and are converged to about 5%, except beside narrow peaks and in dips. Those at the Fermi level are averaged over about 0.1 eV, so beside a steep edge they take in its tail.", "The rest of the states lies in shells that aren't named, such as most elements' outer s, or in no orbital, as between the atoms. Most metals' empty p shells aren't projected on, so their neighbours' counts and shares take in part of that weight.", "The remaining notes are on the crystal's structure and ground state.", "r²SCAN can give a metal moments that are too large, or that the real one lacks, and can choose the wrong order."], "structure": {"cell": {"a": 5.231, "c": 12.339}, "sites": [["Ti", "6c", 0, 0, 0.3807], ["Ag", "3a", 0, 0, 0], ["Al", "9d", 0.5, 0, 0.5]], "relaxed_in": "r²SCAN", "starting_structure": "a guess, made by putting other elements into a known structure and scaling its cell"}, "values": {"filled_shells": {"Ti 3d": {"electrons_per_atom": 2.9, "centre_eV": -1.32, "lower_mark_eV": -3.9, "upper_mark_eV": -0.3}, "Ag 4d": {"electrons_per_atom": 9.7, "centre_eV": -6.37, "lower_mark_eV": -7.2, "upper_mark_eV": -5.0}, "Al 3p": {"electrons_per_atom": 2.6, "centre_eV": -3.59, "lower_mark_eV": -7.7, "upper_mark_eV": -1.0}}, "states_at_the_fermi_level_per_eV_per_atom": 0.4, "mean_states_per_eV_per_atom_in_ranges_from_the_fermi_level": {"−1.5 to 0 eV": 0.66, "−0.3 to 0 eV": 0.47, "0 to 0.3 eV": 0.52, "0 to 1.5 eV": 0.65}, "shares_at_the_fermi_level_percent": {"Ti 3d": 68, "Al 3p": 17, "Ag 4d": 2, "the rest": 13}, "states_at_the_fermi_level_per_eV_per_atom_of_its_element": {"Ti 3d": 0.82, "Ag 4d": 0.046, "Al 3p": 0.14}}, "ground_state": {"method": "r²SCAN", "program": "our DFT code", "energy_above_hull_meV_per_atom": 63, "magnetic_order": "ferromagnetic"}, "notes_on_the_results": {"notes": ["Within 1.5 eV of the Fermi level the density of states, per eV and atom and averaged over about 0.1 eV, is highest (0.98) at the upper end of that range. Within 1.5 eV of the Fermi level it is lowest (0.39) at +0.05 eV."]}, "run_times": {"this_property": ["Our DFT code, r²SCAN single point with density of states (6 atoms, 8×8×8 k-mesh, 16×16×16 k-mesh for the density of states, spin-polarised): 24 s on 16 vCPUs (AMD EPYC)."]}}